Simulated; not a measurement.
{"property": "segregation of a dopant, solute or vacancy to a planar fault", "host": "Si", "host_structure": "diamond-cubic", "fault": "extrinsic stacking fault on (1 1 1)", "guest": "As on a site of Si, at a charge of +1", "series": ["Guests on sites of Si at the extrinsic stacking fault on (1 1 1) in diamond-cubic Si"], "definition": "A segregation energy is that of the cell with the guest at a site, less that with it at the reference, 14.5 Å from the fault's middle. A negative one means that the fault binds the guest. The cell has a uniform background of opposite charge, and no free carriers. The record is for this charge alone, which needn't be the stable one.", "method": "r²SCAN in VASP 6.6.1, with plane waves and PAW, in a fixed periodic cell of 240 sites, in which the faults lie 31 Å apart and the guest 13.3 Å from its images. The learned potential PET-MAD, which knows no charge, relaxed 24 starts, with the guest or its neighbours pushed off each site. r²SCAN relaxed every atom, from each ideal site, shaken and without symmetry. It took the PAW files Si and As, and our own optimiser moved the atoms. Any Bader charges are critic2's, on VASP's grid, and any moments are within the PAW spheres. The plane waves had a cutoff of 350 eV, with Gaussian smearing of 0.01 eV, and energies are taken to zero width. The k-mesh was 2×2×1, shifted off Γ. Each final structure was run with and without spin, unless it had closed shells and a gap of over 0.4 eV, and the lower state kept. HSE06 and PBEsol repeated the main sites as single points on r²SCAN's structures, at 350 and 350 eV. The structures were scaled by 0.999 for PBEsol, which brings the pure host to that functional's own volume. HSE06 began from r²SCAN's spin, at the one k-point (¼, ¼, ¼) and with a coarser grid for the orbitals, and its energies add r²SCAN's change from those to its own mesh and grid. There is no spin–orbit coupling, and no vibration or temperature. Neighbours are listed out to 2.87 Å, or to 1.22 times the nearest one's distance if that is more. The clean fault's and the perfect crystal's values are from smaller cells, with their own meshes and cutoffs. VASP's warning BRMIX is harmless where it comes from starting a charged cell with neutral atoms' densities.", "known_errors": "No segregation energy has been checked against a measurement. Wider or longer cells moved ten guests' energies by 0.003 eV (3%) on average, and at most by 0.019. A search with about three times the starts, and harder shakes, changed one of 32 cases drawn at random by over 0.01 eV: an interstitial H, by 0.08. None of those guests had a lone pair. Any checks and tests that are quoted were made in another program, our DFT code, on like cells. On 33 cases in semiconductors, the two programs' segregation energies differed on average by 0.005 eV (2%) in r²SCAN and 0.004 (2%) in HSE06, and at most by 0.04 of 1.5 eV.", "segregation_energy_on_the_site_nearest_the_fault's_middle_eV": {"r2SCAN": 0.018, "HSE06": 0.018, "PBEsol": 0.02}, "agreement": "The methods agree on the sign. They span 0.002, or 11% of their mean size.", "lowest_site_near_the_fault": {"height_ang": -1.96, "segregation_energy_eV": {"r2SCAN": -0.021, "HSE06": -0.016, "PBEsol": -0.02}}, "sites": [{"height_ang": -1.18, "segregation_energy_eV": {"r2SCAN": 0.018, "HSE06": 0.018, "PBEsol": 0.02}, "r2SCAN": {"without_the_guest": {"stacking": "cubic", "neighbours_ang": "4 Si at 2.355"}, "neighbours_ang": "1 Si at 2.415, 3 Si at 2.421", "move_off_the_site_ang": 0.01, "bader_charge_e": -1.1, "gap_on_a_mesh_that_misses_the_band_edges_eV": 0.9}}, {"height_ang": -1.96, "segregation_energy_eV": {"r2SCAN": -0.021, "HSE06": -0.016, "PBEsol": -0.02}, "r2SCAN": {"without_the_guest": {"stacking": "hexagonal", "neighbours_ang": "3 Si at 2.356, 1 Si at 2.374"}, "neighbours_ang": "3 Si at 2.424, 1 Si at 2.441", "move_off_the_site_ang": 0.0, "bader_charge_e": -1.1, "gap_on_a_mesh_that_misses_the_band_edges_eV": 0.93}}, {"height_ang": -4.34, "segregation_energy_eV": {"r2SCAN": -0.017}, "r2SCAN": {"without_the_guest": {"stacking": "hexagonal", "neighbours_ang": "3 Si at 2.357, 1 Si at 2.374"}, "neighbours_ang": "3 Si at 2.424, 1 Si at 2.442", "move_off_the_site_ang": 0.0, "bader_charge_e": -1.1, "gap_on_a_mesh_that_misses_the_band_edges_eV": 0.89}}, {"height_ang": -5.13, "segregation_energy_eV": {"r2SCAN": 0.01}, "r2SCAN": {"without_the_guest": {"stacking": "cubic", "neighbours_ang": "4 Si at 2.356"}, "neighbours_ang": "4 Si at 2.421", "move_off_the_site_ang": 0.01, "bader_charge_e": -1.1, "gap_on_a_mesh_that_misses_the_band_edges_eV": 0.85}}, {"height_ang": -13.76, "segregation_energy_eV": {"r2SCAN": 0.001}, "r2SCAN": {"without_the_guest": {"stacking": "cubic", "neighbours_ang": "4 Si at 2.355"}, "neighbours_ang": "4 Si at 2.422", "move_off_the_site_ang": 0.0, "bader_charge_e": -1.1, "gap_on_a_mesh_that_misses_the_band_edges_eV": 0.8}}, {"height_ang": 14.54, "role": "the reference", "stands_at_eV": 0.0, "r2SCAN": {"without_the_guest": {"stacking": "cubic", "neighbours_ang": "4 Si at 2.355"}, "neighbours_ang": "4 Si at 2.423", "move_off_the_site_ang": 0.0, "bader_charge_e": -1.1, "gap_on_a_mesh_that_misses_the_band_edges_eV": 0.79}}], "clean_fault_r2SCAN": {"energy_mJ_per_m2": 42.3, "expansion_along_the_normal_ang": 0.036, "volume_for_each_site_ang3": 20.15}, "perfect_crystal_r2SCAN": {"space_group": "Fd-3m (227)", "unstrained_cell_to_which_the_indices_refer": {"a_ang": 5.44, "b_ang": 5.44, "c_ang": 5.44, "alpha": 90.0, "beta": 90.0, "gamma": 90.0}, "bulk_modulus_at_fixed_shape_and_sites_GPa": 98, "unstrained_gap_on_its_own_denser_mesh_eV": 0.78}, "structures_r2SCAN": {"about": "The atoms are those nearest the guest, in Å from it, with z along the fault's normal.", "cell_ang": [[11.54, -6.663, 0.0], [0.0, 13.325, 0.0], [0.0, 0.0, 31.444]], "at_a_height_of_-1.18_ang": ["As 0.000 0.000 0.000", "Si 0.000 0.000 2.415", "Si -1.975 -1.140 -0.814", "Si 1.974 -1.141 -0.815", "Si 0.000 2.280 -0.815", "Si 1.941 1.121 3.138", "Si 0.000 -2.242 3.138", "Si -1.942 1.122 3.138", "Si 1.941 3.334 0.007", "Si 3.858 0.015 0.007", "Si 1.915 -3.349 0.007", "Si -3.858 0.015 0.007", "Si -1.942 3.334 0.007", "Si -1.917 -3.350 0.007", "Si -1.924 -1.111 -3.186", "Si 1.923 -1.111 -3.186", "Si -0.001 2.221 -3.187", "Si -0.001 0.000 -3.963"], "at_the_reference": ["As 0.000 0.000 0.000", "Si 0.000 -0.001 2.423", "Si 1.977 1.142 -0.810", "Si 0.000 -2.284 -0.810", "Si -1.978 1.142 -0.810", "Si 1.918 3.349 0.011", "Si 3.859 -0.014 0.011", "Si -1.941 -3.335 0.011", "Si 1.942 -3.335 0.011", "Si -3.859 -0.014 0.011", "Si -1.917 3.349 0.011", "Si 1.917 1.107 -3.163", "Si 0.000 -2.214 -3.164", "Si -1.918 1.107 -3.163", "Si -1.941 -1.121 3.145", "Si 1.941 -1.121 3.145", "Si 0.000 2.241 3.145"]}, "run_times": ["r²SCAN relaxation of the perfect crystal, in VASP (2 atoms): 40 s on 16 vCPUs (AMD EPYC).", "r²SCAN relaxation of a fault, with single points of it and of the perfect crystal, in VASP (20 atoms): 206 s on 32 vCPUs (AMD EPYC).", "a search of a guest's sites and forms on the learned potential PET-MAD (240 atoms): 106 s on 16 vCPUs (AMD EPYC).", "r²SCAN runs of the wide cell without a guest, in VASP, 2 runs (240 atoms): 671 to 2,368 s each on 32 vCPUs (AMD EPYC).", "r²SCAN relaxation and single point of a guest at one site, in VASP, 6 runs (240 atoms): 1,396 to 2,541 s each on 32 vCPUs (AMD EPYC).", "HSE06 single points on r²SCAN's structures, in VASP, 3 runs (240 atoms): 1,792 to 2,552 s each on 32 vCPUs (AMD EPYC).", "PBEsol search for the perfect crystal's volume, in VASP (2 atoms): 10 s on 16 vCPUs (Intel Xeon).", "PBEsol single points on r²SCAN's structures, in VASP, 3 runs (240 atoms): 233 to 348 s each on 32 vCPUs (AMD EPYC, Intel Xeon)."]}